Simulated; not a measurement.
{"material": "I-42d CuBSe₂(101) on P-4m2 InGaP₂(112) [zincblende (110)]", "family": "junctions of semiconductors and insulators", "design": {"substrate": "InGaP2", "film": "CuBSe2", "fit": 1}, "method": "One abrupt interface between two stoichiometric slabs in vacuum, at 0 K, with the film strained to the substrate. Indices are on the axes of each space group's standard setting. Each crystal was relaxed beforehand in r²SCAN+rVV10 in VASP. The learned potential PET-MAD ranked its faces and endings, and with D3 chose the arrangement, and but for magnetic metals and some other magnets set the film's thinning and inner displacements and each slab's far face, which DFT holds as they are. r²SCAN+rVV10 in our DFT code (PAW, 480 eV, dipole correction) relaxed up to 6 Å on each side of the interface, and the same atoms of each slab alone, for up to three pairs of endings. The values are those of the pair with the highest work of separation less the cost of its two cuts, which is the potential's less what the bare slabs gain in DFT. Band edges are those of the unstrained bulk crystals in HSE06, plus any spin–orbit shift from r²SCAN in VASP, lined up by the atoms' potentials in each slab's middle, and followed to the interface along any field there.", "check_against_measurements": {"summary": "The valence offsets were compared with published measurements on 103 pairs, whatever face was measured, and the conduction offsets on 40, many of them derived from measured gaps. They were 0.91 and 0.93 eV off (root mean square). Half of the valence offsets were within 0.38 eV, but 19 missed by over 1 eV, and the worst by 3.9 eV. Sorted afterwards, those with a face that is said to be made neutral by a partly filled plane, or with a warning of a field, did no better than predicting no change, and those with a gap of over 6 eV were about 1.2 eV off. The work and the dipole are unchecked. About a fifth of the library was added after this comparison: most of its magnets, ordered alloys and semimetals, every crystal of over 24 atoms, and those with Pr, Nd or a noble gas.", "properties": {"valence offset": {"bar": "missed, with a mean error in a change of 0.92 eV, against a bar of 0.35 and 1.76 for predicting no change", "least_change_taken_as_resolved": "0.95 eV"}, "conduction offset": {"bar": "missed, with a mean error in a change of 0.70 eV, against a bar of 0.35 and 1.42 for predicting no change", "least_change_taken_as_resolved": "0.95 eV"}}}, "known_limit": "Our DFT code often warns that a k-mesh, which is shifted off Γ, lacks the crystal's symmetry. For 107 bulk crystals with that warning, the HSE06 gaps were within 0.1 eV of VASP's. Its effect on the slabs is untested.", "warnings": ["InGaP₂ is a small ordered cell, which stands for a crystal whose mixed atoms are usually disordered. Its gap and band edges may differ from a random one's by a few tenths of an eV.", "Nothing tests how far the two crystals would react in time, or whether this interface could be grown. Other faces, endings or oxygen contents can give very different values."], "substrate": {"formula": "InGaP2", "space_group": "P-4m2", "lattice_lengths_A": [3.985, 3.985, 5.709], "face": "(112)", "cells_in_the_ending": 1, "outer_planes_before_relaxing": "InGaP₂, InGaP₂ at 2.1 Å", "on_the_relaxed_bare_face": "each element's outermost atom lies at a depth of 0.0 Å for P, 0.7 Å for In and 0.8 Å for Ga", "hse06_gap_eV": 1.78, "r2scan_rvv10_gap_without_spin_orbit_coupling_eV": 1.39, "spin_orbit_coupling_included": true, "bare_ionisation_energy_eV": 5.57, "bare_electron_affinity_eV": 3.78}, "film": {"formula": "CuBSe2", "space_group": "I-42d", "lattice_lengths_A": [5.273, 5.273, 9.643], "face": "(101)", "cells_in_the_ending": 1, "outer_planes_before_relaxing": "Cu, Se at 0.6 Å, Cu at 1.2 Å, Se at 1.9 Å", "on_the_relaxed_bare_face": "each element's outermost atom lies at a depth of 0.0 Å for Se, 0.3 Å for Cu and 1.9 Å for B", "note": "The lattice lengths are the unstrained crystal's, and the bare levels the strained film's.", "hse06_gap_eV": 2.34, "r2scan_rvv10_gap_without_spin_orbit_coupling_eV": 1.66, "spin_orbit_coupling_included": true, "bare_ionisation_energy_eV": 5.29, "bare_electron_affinity_eV": 2.94}, "fit": "3 cells of CuBSe₂(101) on 2 of InGaP₂(112), with [1-3-1] along [20-1], in 90.4 Å² and 184 atoms; the film is strained by +2.5% and +1.4% in the plane and −1.3% along its normal", "values": {"valence_offset_eV": 0.22, "conduction_offset_eV": 0.79, "work_of_separation_J_per_m2": 1.01, "shortest_distance_across_A": 2.16, "interface_dipole_eV": -0.05, "alignment": "staggered (type II), with the lower conduction edge in InGaP₂ and the higher valence edge in CuBSe₂"}, "standard_errors": {}, "definitions": {"valence_offset_eV": "The film's valence edge less the substrate's.", "conduction_offset_eV": "The film's conduction edge less the substrate's.", "work_of_separation_J_per_m2": "The energy to part the interface into two relaxed slabs, with the film still strained.", "shortest_distance_across_A": "The shortest distance between an atom of the substrate and one of the film.", "interface_dipole_eV": "How far joining raises the film's levels against the substrate's, from where a common vacuum level puts them."}, "search": ["the learned potential PET-MAD, with D3's dispersion, relaxed 64 placings of 2 pairs of endings, and has a work of separation of 1.04 J/m² for this one", "InGaP₂ ends, before relaxing and in one cell of its face, in InGaP₂, InGaP₂ at 2.1 Å", "CuBSe₂ ends, before relaxing and in one cell of its face, in Cu, Se at 0.6 Å, Cu at 1.2 Å, Se at 1.9 Å", "InGaP₂'s indices are on its ordered cell's axes, and its (112) is the (110) face of its parent zincblende"], "other_endings": ["in the same DFT with CuBSe₂ ending in Se, B at 0.4 Å, Se at 0.9 Å, B at 1.5 Å, which ranks 0.33 J/m² behind: valence offset +0.57 eV, conduction offset +1.13 eV, dipole +0.80 eV and work of separation 0.69 J/m², with a bare ionisation energy of 5.80 eV for CuBSe₂ and B–P nearest across (its joined cell's furthest atom, of B, moved 1.58 Å; less sure, for a rearranged joined cell)"], "bonding": "shortest distance across 2.16 Å (Cu–P, the film's atom first); contacts within 1.17 times their covalent radii and 0.7 Å of both atoms' shortest: Cu–P 5.5 per nm² at 2.16–2.42 Å, Se–Ga 1.1 per nm² at 2.56 Å, Se–In 2.2 per nm² at 2.65–2.89 Å, Cu–In 1.1 per nm² at 2.94 Å", "structure": {"cell_A": [[5.635, 8.022, 0.0], [-5.635, 8.022, 0.0], [0.0, 0.0, 53.76]], "symbols": "P In Ga P P In Ga P P In Ga P P In Ga P P In Ga P P In Ga P P In Ga P P In Ga P P In Ga P P In Ga P P In Ga P P In Ga P P In Ga P P In Ga P P In Ga P P In Ga P P In Ga P P In Ga P P In Ga P P In Ga P P In Ga P P In Ga P Se B Se B Se Cu Se Cu Se B Se B Se Cu Se Cu Se B Se B Se Cu Se Cu Se B Se B Se Cu Se Cu Se B Se B Se Cu Se Cu Se B Se B Se Cu Se Cu Se B Se B Se Cu Se Cu Se B Se B Se Cu Se Cu Se B Se B Se Cu Se Cu Se B Se B Se Cu Se Cu Se B Se B Se Cu Se Cu Se B Se B Se Cu Se Cu", "substrate_atoms": 88, "positions_from_the_learned_potential_A": [[-1.46, 9.68, 7.33], [-0.38, 3.82, 7.99], [-0.4, 7.75, 8.05], [3.95, 5.89, 7.48], [1.4, 7.71, 9.55], [-2.82, 9.8, 9.5], [2.81, 5.79, 9.58], [1.41, 3.87, 9.72], [-1.42, 13.75, 11.53], [-0.02, 7.84, 11.65], [-0.02, 3.8, 11.65], [-1.45, 9.91, 11.68], [1.41, 3.74, 13.54], [2.82, 5.83, 13.63], [-2.82, 9.84, 13.63], [1.41, 7.92, 13.71], [-1.41, 9.78, 15.55], [-0.0, 3.85, 15.63], [-0.0, 7.86, 15.63], [-1.41, 13.97, 15.72], [1.41, 7.8, 17.55], [-2.82, 9.9, 17.64], [2.82, 5.89, 17.64], [1.41, 3.97, 17.72], [-1.41, 13.85, 19.56], [0.0, 7.92, 19.64], [-0.0, 3.91, 19.64], [-1.41, 10.01, 19.73], [1.41, 3.85, 21.56], [2.82, 5.94, 21.65], [-2.82, 9.95, 21.65], [-4.23, 8.03, 21.73], [-1.44, 9.86, 23.61], [0.05, 3.94, 23.67], [0.02, 7.97, 23.67], [4.21, 6.04, 23.77], [1.45, 7.86, 25.62], [-2.79, 9.93, 25.78], [2.88, 5.99, 25.77], [1.46, 4.07, 25.83], [-1.38, 13.88, 27.79], [5.52, 8.09, 27.46], [-0.37, 4.13, 27.29], [-1.32, 10.07, 27.82], [4.18, 9.68, 7.33], [-0.38, 11.84, 7.99], [5.23, 7.75, 8.05], [-1.68, 5.89, 7.48], [-4.23, 7.71, 9.55], [2.82, 9.8, 9.5], [-2.83, 5.79, 9.58], [1.41, 11.9, 9.72], [-1.42, 5.73, 11.53], [-0.02, 15.86, 11.65], [-0.02, 11.82, 11.65], [4.18, 9.91, 11.68], [1.41, 11.76, 13.54], [-2.82, 5.83, 13.63], [2.82, 9.84, 13.63], [-4.23, 7.92, 13.71], [4.23, 9.78, 15.55], [0.0, 11.88, 15.63], [-0.0, 15.89, 15.63], [-1.41, 5.95, 15.72], [-4.23, 7.8, 17.55], [2.82, 9.9, 17.64], [-2.82, 5.89, 17.64], [1.41, 11.99, 17.72], [-1.41, 5.83, 19.56], [-0.0, 15.94, 19.64], [-0.0, 11.93, 19.64], [4.23, 10.01, 19.73], [1.41, 11.87, 21.56], [-2.82, 5.94, 21.65], [2.82, 9.95, 21.65], [1.41, 8.03, 21.73], [4.22, 9.9, 23.55], [-0.05, 11.95, 23.62], [5.59, 7.98, 23.6], [-1.36, 6.04, 23.68], [-4.26, 7.91, 25.48], [2.79, 10.0, 25.62], [-2.88, 6.0, 25.48], [1.41, 12.09, 25.65], [-1.73, 6.0, 27.47], [-0.08, 7.89, 27.63], [-0.01, 12.0, 27.52], [-1.43, 2.15, 27.7], [-0.07, 8.3, 46.43], [1.4, 7.29, 45.54], [3.25, 8.06, 45.76], [-0.75, 9.64, 45.05], [1.01, 5.57, 44.65], [2.9, 9.64, 43.97], [-1.11, 3.23, 43.31], [0.66, 7.03, 42.79], [2.5, 8.34, 42.0], [4.07, 7.0, 41.61], [0.18, 5.4, 41.06], [1.91, 9.68, 40.49], [3.51, 11.01, 40.12], [-0.26, 7.03, 39.37], [1.47, 8.58, 38.78], [3.21, 7.03, 38.18], [-0.57, 5.66, 37.44], [1.03, 9.68, 37.06], [2.77, 10.75, 36.49], [-1.13, 1.65, 35.92], [0.47, 8.34, 35.55], [2.34, 7.03, 34.8], [4.06, 8.57, 34.21], [0.08, 9.65, 33.6], [1.94, 5.67, 32.91], [3.57, 9.63, 32.48], [-0.4, 8.12, 31.84], [1.37, 7.0, 31.39], [3.02, 8.27, 30.99], [-0.62, 4.5, 30.38], [0.95, 6.07, 29.62], [2.86, 10.0, 29.38], [-0.07, 13.65, 46.43], [1.4, 12.63, 45.54], [-2.39, 5.39, 45.76], [4.89, 6.97, 45.05], [1.01, 10.92, 44.65], [-2.74, 6.97, 43.97], [-1.11, 8.57, 43.31], [0.66, 12.38, 42.79], [-3.14, 5.66, 42.0], [-1.56, 4.32, 41.61], [0.18, 10.75, 41.06], [-3.72, 7.0, 40.49], [-2.12, 8.34, 40.12], [-0.26, 12.38, 39.37], [1.47, 13.92, 38.78], [-2.43, 4.36, 38.18], [-0.57, 11.01, 37.44], [-4.6, 7.0, 37.06], [-2.86, 8.08, 36.49], [-1.13, 7.0, 35.92], [0.47, 13.69, 35.55], [2.34, 12.38, 34.8], [-1.56, 5.91, 34.22], [0.12, 15.02, 33.61], [1.96, 10.94, 32.95], [-2.06, 7.02, 32.54], [-0.37, 13.43, 31.91], [1.38, 12.3, 31.48], [-2.61, 5.55, 31.17], [-0.88, 9.66, 30.03], [1.0, 11.29, 29.75], [-2.88, 6.71, 29.15], [-0.07, 2.95, 46.43], [-4.24, 9.96, 45.54], [-2.39, 10.74, 45.76], [-0.75, 4.3, 45.05], [-4.62, 8.25, 44.65], [2.9, 4.29, 43.97], [-1.11, 13.92, 43.31], [0.66, 1.68, 42.79], [-3.14, 11.01, 42.0], [-1.56, 9.67, 41.61], [-5.46, 8.08, 41.06], [1.91, 4.33, 40.49], [3.51, 5.66, 40.12], [-0.26, 1.69, 39.37], [1.47, 3.23, 38.78], [-2.43, 9.71, 38.18], [5.07, 8.34, 37.44], [1.03, 4.33, 37.06], [2.77, 5.4, 36.49], [-1.13, 12.35, 35.92], [0.47, 2.99, 35.55], [-3.3, 9.71, 34.8], [-1.59, 11.26, 34.21], [0.11, 4.27, 33.55], [-3.65, 8.34, 32.93], [-2.09, 12.35, 32.5], [-0.33, 2.65, 31.81], [-4.2, 9.59, 31.35], [-2.66, 11.06, 30.96], [-0.87, 14.8, 29.98], [-4.46, 8.29, 29.77], [3.0, 4.93, 29.38]], "relaxed_positions_A": [[-1.46, 9.68, 7.33], [-0.38, 3.82, 7.99], [-0.4, 7.75, 8.05], [3.95, 5.89, 7.48], [1.4, 7.71, 9.55], [-2.82, 9.8, 9.5], [2.81, 5.79, 9.58], [1.41, 3.87, 9.72], [-1.42, 13.75, 11.53], [-0.02, 7.84, 11.65], [-0.02, 3.8, 11.65], [-1.45, 9.91, 11.68], [1.41, 3.74, 13.54], [2.82, 5.83, 13.63], [-2.82, 9.84, 13.63], [1.41, 7.92, 13.71], [-1.41, 9.78, 15.55], [0.0, 3.85, 15.63], [0.0, 7.86, 15.63], [-1.41, 13.97, 15.72], [1.41, 7.8, 17.55], [-2.82, 9.9, 17.64], [2.82, 5.89, 17.64], [1.41, 3.97, 17.72], [-1.41, 13.85, 19.56], [0.0, 7.92, 19.64], [0.0, 3.91, 19.64], [-1.41, 10.01, 19.73], [1.41, 3.85, 21.56], [2.82, 5.94, 21.65], [-2.82, 9.95, 21.65], [-4.23, 8.03, 21.73], [-1.45, 9.86, 23.6], [0.05, 3.93, 23.68], [0.02, 7.97, 23.67], [4.21, 6.04, 23.77], [1.45, 7.86, 25.63], [-2.78, 9.92, 25.79], [2.89, 5.99, 25.78], [1.46, 4.07, 25.84], [-1.37, 13.88, 27.8], [5.51, 8.08, 27.44], [-0.38, 4.14, 27.29], [-1.31, 10.08, 27.84], [4.18, 9.68, 7.33], [-0.38, 11.84, 7.99], [5.23, 7.75, 8.05], [-1.68, 5.89, 7.48], [-4.23, 7.71, 9.55], [2.82, 9.8, 9.5], [-2.83, 5.79, 9.58], [1.41, 11.9, 9.72], [-1.42, 5.73, 11.53], [-0.02, 15.86, 11.65], [-0.02, 11.82, 11.65], [4.18, 9.91, 11.68], [1.41, 11.76, 13.54], [-2.82, 5.83, 13.63], [2.82, 9.84, 13.63], [-4.23, 7.92, 13.71], [4.23, 9.78, 15.55], [0.0, 11.88, 15.63], [0.0, 15.89, 15.63], [-1.41, 5.95, 15.72], [-4.23, 7.8, 17.55], [2.82, 9.9, 17.64], [-2.82, 5.89, 17.64], [1.41, 11.99, 17.72], [-1.41, 5.83, 19.56], [0.0, 15.94, 19.64], [0.0, 11.93, 19.64], [4.23, 10.01, 19.73], [1.41, 11.87, 21.56], [-2.82, 5.94, 21.65], [2.82, 9.95, 21.65], [1.41, 8.03, 21.73], [4.22, 9.9, 23.55], [-0.05, 11.95, 23.62], [5.59, 7.97, 23.6], [-1.35, 6.03, 23.68], [-4.25, 7.9, 25.47], [2.79, 10.0, 25.63], [-2.88, 5.99, 25.47], [1.42, 12.09, 25.64], [-1.75, 5.99, 27.48], [-0.1, 7.88, 27.63], [0.0, 12.0, 27.51], [-1.42, 2.14, 27.71], [-0.06, 8.31, 46.46], [1.41, 7.3, 45.56], [3.26, 8.07, 45.78], [-0.74, 9.65, 45.07], [1.02, 5.58, 44.67], [2.91, 9.65, 43.99], [-1.1, 3.24, 43.33], [0.67, 7.04, 42.81], [2.51, 8.34, 42.03], [4.09, 7.01, 41.64], [0.19, 5.41, 41.08], [1.92, 9.69, 40.51], [3.52, 11.02, 40.14], [-0.25, 7.04, 39.39], [1.49, 8.58, 38.8], [3.22, 7.04, 38.21], [-0.56, 5.67, 37.46], [1.04, 9.69, 37.08], [2.78, 10.76, 36.52], [-1.12, 1.66, 35.95], [0.48, 8.35, 35.57], [2.35, 7.04, 34.83], [4.07, 8.58, 34.23], [0.08, 9.65, 33.62], [1.93, 5.67, 32.93], [3.56, 9.64, 32.5], [-0.4, 8.13, 31.87], [1.36, 6.99, 31.41], [3.01, 8.27, 31.01], [-0.63, 4.49, 30.39], [0.94, 6.08, 29.62], [2.86, 10.01, 29.38], [-0.06, 13.66, 46.46], [1.41, 12.64, 45.56], [-2.38, 5.4, 45.78], [4.9, 6.98, 45.07], [1.02, 10.93, 44.67], [-2.72, 6.98, 43.99], [-1.1, 8.58, 43.33], [0.67, 12.38, 42.81], [-3.13, 5.67, 42.03], [-1.55, 4.33, 41.64], [0.19, 10.76, 41.08], [-3.71, 7.01, 40.51], [-2.11, 8.35, 40.14], [-0.25, 12.39, 39.39], [1.49, 13.93, 38.8], [-2.42, 4.37, 38.21], [-0.56, 11.02, 37.46], [-4.59, 7.01, 37.08], [-2.85, 8.08, 36.52], [-1.12, 7.01, 35.95], [0.48, 13.69, 35.57], [2.35, 12.39, 34.83], [-1.55, 5.92, 34.25], [0.12, 15.02, 33.62], [1.95, 10.95, 32.97], [-2.07, 7.02, 32.56], [-0.38, 13.44, 31.92], [1.37, 12.3, 31.49], [-2.61, 5.55, 31.19], [-0.87, 9.65, 30.05], [0.99, 11.3, 29.77], [-2.87, 6.72, 29.18], [-0.06, 2.96, 46.46], [-4.23, 9.97, 45.56], [-2.38, 10.75, 45.78], [-0.74, 4.31, 45.07], [-4.61, 8.26, 44.67], [2.91, 4.3, 43.99], [-1.1, 13.93, 43.33], [0.67, 1.69, 42.81], [-3.13, 11.02, 42.03], [-1.55, 9.68, 41.64], [-5.45, 8.08, 41.08], [1.92, 4.34, 40.51], [3.52, 5.67, 40.14], [-0.25, 1.69, 39.39], [1.49, 3.24, 38.8], [-2.42, 9.72, 38.21], [5.08, 8.35, 37.46], [1.04, 4.34, 37.08], [2.78, 5.41, 36.52], [-1.12, 12.36, 35.95], [0.48, 3.0, 35.57], [-3.29, 9.72, 34.83], [-1.59, 11.27, 34.23], [0.1, 4.27, 33.56], [-3.65, 8.35, 32.95], [-2.1, 12.36, 32.53], [-0.34, 2.65, 31.83], [-4.21, 9.58, 31.37], [-2.67, 11.06, 30.98], [-0.88, 14.81, 29.97], [-4.48, 8.32, 29.76], [3.0, 4.92, 29.38]], "largest_force_eV_per_A": 0.027}, "run_times": ["structure search with the learned potential PET-MAD and D3 (184 atoms): 431 s on 16 vCPUs (AMD EPYC).", "r²SCAN+rVV10 potentials and edges of a bulk crystal in our DFT code, 2 runs (4 to 8 atoms): 5 to 9 s each on 16 vCPUs (AMD EPYC).", "HSE06 band edges of a bulk crystal in our DFT code, 2 runs (4 to 8 atoms): 8 to 15 s each on 16 vCPUs (AMD EPYC).", "r²SCAN+rVV10 relaxation of a slab in our DFT code, 5 runs (88 to 184 atoms): 69 to 552 s each on 16 vCPUs (AMD EPYC, Intel Xeon).", "r²SCAN+rVV10 single point of a slab in our DFT code, 5 runs (88 to 184 atoms): 38 to 276 s each on 16 vCPUs (Intel Xeon)."]}